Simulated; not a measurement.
{"material": "Pbca PdSe₂(001) on Fd-3m Ge(100)", "family": "junctions of semiconductors and insulators", "design": {"substrate": "Ge", "film": "PdSe2", "fit": 1}, "method": "One abrupt interface between two stoichiometric slabs in vacuum, at 0 K, with the film strained to the substrate. Indices are on the axes of each space group's standard setting. Each crystal was relaxed beforehand in r²SCAN+rVV10 in VASP. The learned potential PET-MAD ranked its faces and endings, and with D3 chose the arrangement, and but for magnetic metals and some other magnets set the film's thinning and inner displacements and each slab's far face, which DFT holds as they are. r²SCAN+rVV10 in our DFT code (PAW, 480 eV, dipole correction) relaxed up to 6 Å on each side of the interface, and the same atoms of each slab alone, for up to three pairs of endings. The values are those of the pair with the highest work of separation less the cost of its two cuts, which is the potential's less what the bare slabs gain in DFT. Band edges are those of the unstrained bulk crystals in HSE06, plus any spin–orbit shift, lined up by the atoms' potentials in each slab's middle, and followed to the interface along any field there. The spin–orbit shifts of PdSe₂ are HSE06's own, on that build. They're how far the whole zone's edges move, against the mean potential, when the coupling is turned on. The spin–orbit shifts of Ge are from r²SCAN in VASP. A bare slab's levels follow its field only until a band edge reaches the Fermi level, but the dipole follows it all the way, as the joined cell's levels do.", "check_against_measurements": {"summary": "The valence offsets were compared with published measurements on 103 pairs, whatever face was measured, and the conduction offsets on 40, many of them derived from measured gaps. They were 0.91 and 0.93 eV off (root mean square). Half of the valence offsets were within 0.38 eV, but 19 missed by over 1 eV, and the worst by 3.9 eV. Sorted afterwards, those with a face that is said to be made neutral by a partly filled plane, or with a warning of a field, did no better than predicting no change, and those with a gap of over 6 eV were about 1.2 eV off. The work and the dipole are unchecked. About a fifth of the library was added after this comparison: most of its magnets, ordered alloys and semimetals, every crystal of over 24 atoms, and those with Pr, Nd or a noble gas.", "properties": {"valence offset": {"bar": "missed, with a mean error in a change of 0.92 eV, against a bar of 0.35 and 1.76 for predicting no change", "least_change_taken_as_resolved": "0.95 eV"}, "conduction offset": {"bar": "missed, with a mean error in a change of 0.70 eV, against a bar of 0.35 and 1.42 for predicting no change", "least_change_taken_as_resolved": "0.95 eV"}}}, "known_limit": "Our DFT code often warns that a k-mesh, which is shifted off Γ, lacks the crystal's symmetry. For 107 bulk crystals with that warning, the HSE06 gaps were within 0.1 eV of VASP's. Its effect on the slabs is untested.", "warnings": ["Nothing tests how far the two crystals would react in time, or whether this interface could be grown. Other faces, endings or oxygen contents can give very different values."], "caution": "Some of these results are doubtful; see the notes after them.", "substrate": {"formula": "Ge", "space_group": "Fd-3m", "lattice_lengths_A": [5.658, 5.658, 5.658], "face": "(100)", "cells_in_the_ending": 1, "outer_planes_before_relaxing": "Ge, Ge at 1.4 Å, Ge at 2.8 Å", "hse06_gap_eV": 0.67, "r2scan_rvv10_gap_without_spin_orbit_coupling_eV": 0.44, "spin_orbit_coupling_included": true, "bare_ionisation_energy_eV": 4.52, "bare_electron_affinity_eV": 3.85}, "film": {"formula": "PdSe2", "space_group": "Pbca", "lattice_lengths_A": [5.777, 5.901, 7.745], "face": "(001)", "cells_in_the_ending": 1, "outer_planes_before_relaxing": "Se₂, Pd₂ at 0.7 Å, Se₂ at 1.4 Å", "on_the_relaxed_bare_face": "each element's outermost atom lies at a depth of 0.0 Å for Se and 0.8 Å for Pd", "note": "The lattice lengths are the unstrained crystal's, and the bare levels the strained film's.", "hse06_gap_eV": 0.6, "r2scan_rvv10_gap_without_spin_orbit_coupling_eV": 0.07, "spin_orbit_coupling_included": true, "bare_ionisation_energy_eV": 4.94, "bare_electron_affinity_eV": 4.34}, "fit": "1 cell of PdSe₂(001) on 2 of Ge(100), with [010] along [001], in 32.0 Å² and 72 atoms; the film is strained by −2.1% and −4.1% in the plane and +5.7% along its normal", "values": {"valence_offset_eV": -0.53, "conduction_offset_eV": -0.6, "work_of_separation_J_per_m2": 0.71, "shortest_distance_across_A": 2.59, "interface_dipole_eV": -0.06, "alignment": "staggered (type II), with the lower conduction edge in PdSe₂ and the higher valence edge in Ge"}, "standard_errors": {"valence_offset_eV": 0.2, "conduction_offset_eV": 0.2, "interface_dipole_eV": 0.2}, "definitions": {"valence_offset_eV": "The film's valence edge less the substrate's.", "conduction_offset_eV": "The film's conduction edge less the substrate's.", "work_of_separation_J_per_m2": "The energy to part the interface into two relaxed slabs, with the film still strained.", "shortest_distance_across_A": "The shortest distance between an atom of the substrate and one of the film.", "interface_dipole_eV": "How far joining raises the film's levels against the substrate's, from where a common vacuum level puts them.", "standard_errors": "Rough allowances for tied endings, a field in a slab, charge in r²SCAN's bands or a semimetal's gap on the k-mesh. They aren't statistical, and leave out the method's own error."}, "search": ["the learned potential PET-MAD, with D3's dispersion, relaxed 32 placings, and has a work of separation of 0.90 J/m² for this one", "Ge ends, before relaxing and in one cell of its face, in Ge, Ge at 1.4 Å, Ge at 2.8 Å", "PdSe₂ ends, before relaxing and in one cell of its face, in Se₂, Pd₂ at 0.7 Å, Se₂ at 1.4 Å", "the far face of Ge, away from the interface, is capped with hydrogen, which the count of atoms includes"], "other_endings": [], "bonding": "shortest distance across 2.59 Å (Pd–Ge, the film's atom first); contacts within 1.17 times their covalent radii and 0.7 Å of both atoms' shortest: Pd–Ge 6.2 per nm² at 2.59–2.62 Å", "structure": {"cell_A": [[4.001, 4.001, 0.0], [-4.001, 4.001, 0.0], [0.0, 0.0, 60.48]], "symbols": "Ge Ge Ge Ge Ge Ge Ge Ge Ge Ge Ge Ge Ge Ge Ge Ge H H Ge Ge Ge Ge Ge Ge Ge Ge Ge Ge Ge Ge Ge Ge Ge Ge H H Se Se Pd Pd Se Se Se Se Pd Pd Se Se Se Se Pd Pd Se Se Se Se Pd Pd Se Se Se Se Pd Pd Se Se Se Se Pd Pd Se Se", "substrate_atoms": 36, "positions_from_the_learned_potential_A": [[0.01, 2.01, 8.34], [0.0, 0.01, 9.71], [-2.0, 4.01, 11.12], [2.0, 2.0, 12.54], [-0.0, 2.0, 13.96], [-0.0, 4.0, 15.37], [2.0, 4.0, 16.79], [-2.0, 6.0, 18.2], [0.0, 2.0, 19.62], [0.0, 0.0, 21.03], [-2.0, 4.0, 22.45], [-2.0, 6.0, 23.86], [-0.0, 2.0, 25.32], [-0.0, 7.93, 26.72], [-1.99, 3.96, 28.15], [1.28, 1.97, 29.44], [1.19, 2.02, 7.39], [-1.19, 2.01, 7.4], [0.01, 6.01, 8.34], [0.0, 4.01, 9.71], [2.0, 4.01, 11.12], [-2.0, 2.0, 12.54], [-0.0, 6.0, 13.96], [-0.0, 8.0, 15.37], [-2.0, 4.0, 16.79], [-2.0, 2.0, 18.2], [0.0, 6.0, 19.62], [-0.0, 4.0, 21.03], [2.0, 4.0, 22.45], [2.0, 6.0, 23.86], [-0.0, 6.0, 25.23], [-0.01, 4.07, 26.7], [1.98, 3.95, 28.14], [-1.29, 1.93, 29.41], [1.19, 6.02, 7.39], [-1.19, 6.01, 7.4], [1.23, 2.12, 53.09], [2.07, 5.28, 53.09], [0.12, 4.14, 52.26], [0.09, 0.16, 52.27], [-1.02, 6.17, 51.5], [-1.88, 3.02, 51.5], [0.96, 4.18, 48.99], [0.12, 1.02, 48.99], [2.1, 2.16, 48.21], [-1.9, 2.16, 48.21], [-0.78, 4.13, 47.4], [0.08, 7.28, 47.41], [1.23, 2.13, 44.91], [2.08, 5.28, 44.91], [0.1, 4.16, 44.11], [0.1, 0.15, 44.11], [-1.03, 6.18, 43.31], [-1.88, 3.03, 43.31], [0.97, 4.18, 40.82], [0.11, 1.04, 40.82], [2.1, 2.16, 40.02], [-1.9, 2.16, 40.02], [-0.78, 4.13, 39.21], [0.08, 7.28, 39.22], [1.23, 2.13, 36.72], [2.08, 5.28, 36.72], [0.1, 4.16, 35.92], [0.1, 0.15, 35.92], [-1.03, 6.17, 35.13], [-1.88, 3.03, 35.13], [1.05, 4.24, 32.86], [0.15, 1.06, 32.8], [2.11, 2.21, 31.91], [-1.84, 2.21, 31.9], [-0.65, 4.23, 31.21], [0.11, 7.34, 31.17]], "relaxed_positions_A": [[0.01, 2.01, 8.34], [0.0, 0.01, 9.71], [-2.0, 4.01, 11.12], [2.0, 2.0, 12.54], [0.0, 2.0, 13.96], [0.0, 4.0, 15.37], [2.0, 4.0, 16.79], [-2.0, 6.0, 18.2], [0.0, 2.0, 19.62], [0.0, 0.0, 21.03], [-2.0, 4.0, 22.45], [-2.0, 6.0, 23.86], [-0.0, 1.99, 25.32], [0.0, 7.94, 26.7], [-1.99, 3.97, 28.14], [1.28, 1.99, 29.44], [1.19, 2.02, 7.39], [-1.19, 2.01, 7.4], [0.01, 6.01, 8.34], [0.0, 4.01, 9.71], [2.0, 4.01, 11.12], [-2.0, 2.0, 12.54], [0.0, 6.0, 13.96], [0.0, 8.0, 15.37], [-2.0, 4.0, 16.79], [-2.0, 2.0, 18.2], [0.0, 6.0, 19.62], [0.0, 4.0, 21.03], [2.0, 4.0, 22.45], [2.0, 6.0, 23.86], [-0.0, 6.0, 25.23], [-0.03, 4.06, 26.68], [1.97, 3.93, 28.09], [-1.32, 1.9, 29.38], [1.19, 6.02, 7.39], [-1.19, 6.01, 7.4], [1.27, 2.14, 53.1], [2.12, 5.29, 53.1], [0.16, 4.16, 52.27], [0.14, 0.18, 52.28], [-0.98, 6.19, 51.51], [-1.83, 3.04, 51.51], [1.01, 4.19, 49.0], [0.16, 1.04, 49.01], [2.14, 2.17, 48.22], [-1.86, 2.17, 48.22], [-0.73, 4.14, 47.42], [0.12, 7.29, 47.42], [1.27, 2.14, 44.92], [2.13, 5.29, 44.92], [0.14, 4.17, 44.12], [0.14, 0.17, 44.13], [-0.98, 6.2, 43.32], [-1.84, 3.05, 43.33], [1.01, 4.2, 40.83], [0.16, 1.05, 40.83], [2.14, 2.17, 40.03], [-1.86, 2.17, 40.03], [-0.73, 4.14, 39.23], [0.12, 7.29, 39.23], [1.27, 2.14, 36.73], [2.13, 5.29, 36.73], [0.14, 4.17, 35.93], [0.14, 0.17, 35.94], [-0.98, 6.19, 35.13], [-1.83, 3.05, 35.14], [1.09, 4.25, 32.89], [0.18, 1.07, 32.8], [2.11, 2.23, 31.91], [-1.81, 2.19, 31.91], [-0.65, 4.24, 31.28], [0.13, 7.32, 31.18]], "largest_force_eV_per_A": 0.033}, "notes_on_the_results": {"warnings": ["In r²SCAN's narrower gaps the two crystals' bands overlap, so charge that passes between them may make the offsets too small.", "The comparison with measurements had no search of the whole zone, and took every spin–orbit shift from r²SCAN, so it doesn't test how the edges of PdSe₂ are found here."]}, "run_times": ["structure search with the learned potential PET-MAD and D3 (72 atoms): 121 s on 16 vCPUs (Intel Xeon).", "r²SCAN+rVV10 potentials and edges of a bulk crystal in our DFT code, 2 runs (2 to 12 atoms): 3 to 7 s each on 16 vCPUs (AMD EPYC).", "HSE06 band edges of a bulk crystal in our DFT code, 2 runs (2 to 12 atoms): 4 to 19 s each on 16 vCPUs (AMD EPYC).", "r²SCAN+rVV10 relaxation of a slab in our DFT code, 3 runs (36 to 72 atoms): 43 to 300 s each on 16 vCPUs (AMD EPYC).", "r²SCAN+rVV10 single point of a slab in our DFT code, 3 runs (36 to 72 atoms): 18 to 106 s each on 16 vCPUs (AMD EPYC, Intel Xeon).", "HSE06 band edges of Ge, at listed points and over the zone, in our DFT code (2 atoms): 8 s on 16 vCPUs (AMD EPYC).", "HSE06 band edges of PdSe₂, at listed points and over the zone, in our DFT code (12 atoms): 21 s on 16 vCPUs (AMD EPYC).", "HSE06 band edges of PdSe₂ over the zone, without and with spin–orbit coupling, each started from r²SCAN, in our DFT code (12 atoms): 339 s on 16 vCPUs (Intel Xeon)."]}